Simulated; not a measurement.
{"reaction": "Ru(chd)(CO)2 + Si(NH2)4 → RuH(NHSi(NH2)3)(chd)(CO)2", "site": "Si(NH2)4 stands for an amino group. The surface is silicon nitride.", "fragment": "Ru(chd)(CO)2 is a fragment of the precursor Ru(chd)(CO)3, and the cost of making it is left out.", "what": "Oxidative addition. It breaks H–N, and makes Ru–H and Ru–N.", "abbreviations": {"chd": "1,3-cyclohexadiene, C6H8"}, "about": "In area-selective deposition, unwanted growth often starts at a few sites or flaws of the surface that should stay bare. This is one first reaction at such a site, of a precursor, a fragment of one, an inhibitor, a co-reactant or a by-product. The second reactant is a small molecule that stands for one site of a surface, and its other groups only cap the bonds that would go on into the solid. It's free in the gas, so it lacks the solid's stiffness, crowding and neighbouring sites, and a cap that bends round and binds can set a value or a trend. Each molecule is taken as a monomer, though some dimerise, as many of Al's do. The entropies and rates are those of two free molecules, so they don't give a chance of sticking to a surface. The reaction was listed by rule, so the same pair may react faster in another way, and its molecules may never have been made. A complex may be held by a cap, and needn't be the lowest. Formulas show which atoms were joined at the start, and no multiple bonds.", "method": {"program": "PySCF 2.15.1, in Gaussian basis sets with density fitting. Elements beyond Kr have scalar-relativistic core potentials, and lighter ones no relativity.", "search": "The learned potential OrbMol-v2 searched each molecule's shapes, conformers and spins. It sought the path from random guesses with the bonds half made, and by drawing the free molecules together, and followed each saddle down on both sides. Isomers of one complex are taken to interconvert freely.", "structures": "The lowest few forms of each molecule and the lowest path's saddles were relaxed in ωB97X-D3(BJ), in def2-TZVP with def2-SVP on C and H. So were that path's intermediates, and the reactants' complex and the deepest one where the potential binds them by over 34 kJ/mol, in one whole spin. That functional also gave the harmonic vibrations (by finite differences), the dipoles, the Mayer bond orders and the Hirshfeld charges, whose free atoms are spherical, spin-restricted Hartree–Fock ones.", "energies": "Single points on those structures in def2-TZVPD, with no counterpoise correction. ωB97M-V is the main method, and each molecule has the spin that is lowest in it. Open shells are unrestricted, and so is a singlet saddle, pair's complex or molecule with a partly filled d shell, where ωB97X-D3(BJ) finds that lower. Those states were tested for stability only in that functional, from which the others start. The d⁰ molecules of Cr, Ru and Os were tested too, unless a doubt says otherwise, but are taken as open shells only where all four functionals prefer that by 8 kJ/mol or more, since exact exchange favours it. Other singlet molecules are restricted and untested. r²SCAN has no exact exchange, and usually puts barriers too low. Spin–orbit coupling is left out, but for the levels of free O, OH and halogen atoms, which are from separate first-order PBE0 runs in our DFT code.", "thermal_terms": "Ideal gases at 1 bar, of rigid rotors with unscaled harmonic vibrations, each in one conformer. The entropy of modes under about 100 cm⁻¹ is damped by Grimme's formula. All the methods share these terms.", "rates": "Transition-state theory from the free reactants over each saddle, with Eckart's tunnelling. That is in series with their meeting, as hard spheres 5 Å across, and with the products' parting, by detailed balance with such a meeting (or for a single product, with its falling apart at kT/h). They're forward rates, in the limit of high pressure, with any complex in a steady state. An error of 10 kJ/mol changes one eightfold at 300 °C. The shared entropies' error can be tenfold too, and isn't in the spread."}, "known_errors": ["Against measurements on small molecules, ωB97M-V missed three of our five marks. Its reaction enthalpies are off by 7 kJ/mol on average (8%) in 27 cases with no transition metal, which passed, and by 20 (24%) in 14 with one, which missed. Its 16 rates of abstraction are off threefold on average, which passed. Its 12 other rates are off twentyfold, and their changes between like cases by 106%, which missed. The worst are its only two of transition metals: Ti(NMe2)4 with NH3 is ten million times too slow, for no known reason, and Fe(CO)4 with H2, which changes spin, 20,000 times too fast. Its 20 activation energies are off by 7 kJ/mol (42%), which missed. In that order CCSD(T), which lacks that Ti case, is off by 6%, 16%, elevenfold, eightfold and 21%. Four more cases have no calculated rate. Nearly all the rates are of silanes and germanes, and none is of Mo, W, Ru, Rh or Ir, nor of an exchange between centres, a silylation, an addition to an oxo or a transfer of O.", "In 47 random cases with a rate, most of them small, a separate search from other random starts gave one over ten times higher in 1 (2%), by 300,000 times, and over ten times lower in 2.", "DFT refines only the potential's lowest saddle for a stage, unless that fails. ", "No site's model was checked against a measurement on a surface. So a small difference between two sites may be chance."], "molecules": {"Ru(chd)(CO)2": {"spin": "singlet", "charges_e": ["Ru +0.30"], "dipole_D": 2.56, "symmetry_number": 1}, "Si(NH2)4": {"spin": "singlet", "reacting_bonds": ["H–N 1.01 Å, order 0.95"], "dipole_D": 0.01, "symmetry_number": 4}, "RuH(NHSi(NH2)3)(chd)(CO)2": {"spin": "singlet", "reacting_bonds": ["Ru–H 1.61 Å, order 0.77", "Ru–N 2.14 Å, order 0.64"], "charges_e": ["Ru +0.37"], "dipole_D": 2.94, "symmetry_number": 1}}, "the_parted_bond_in_the_product": "H–N 3.66 Å, order 0.02", "of_which_zero_point_kJ_mol": -2.2, "reaction_entropy_at_298_K_J_mol_K": -183.4, "paths": [{"whole_spin": "singlet", "tries": 324, "path": "The lowest found. A lower one may exist.", "stages": [{"saddle_between": "the reactants' complex and the product, by descents on the potential, whose saddle is like this one", "imaginary_mode_cm-1": "1026i", "enthalpy_over_the_free_reactants_at_298_K_kJ_mol": {"ωB97M-V": 75.7, "PW6B95-D3(BJ)": 90.0, "PBE0-D3(BJ)": 82.2, "r²SCAN-D4": 75.8, "range": "14.3 kJ/mol, 18% of their mean size", "signs": "agree"}, "of_which_zero_point_kJ_mol": -8.1, "entropy_at_298_K_J_mol_K": -179.3, "parting": ["H–N 1.63 Å, order 0.23"], "forming": ["Ru–H 1.59 Å, order 0.62", "Ru–N 2.15 Å, order 0.55"], "charge_on_the_first_reactants_atoms_e": 0.22, "structure_Å": "Ru 0.00 0.00 0.00; C 0.63 -0.01 2.04; H 0.85 -0.95 2.54; C -0.70 0.51 1.97; H -1.54 -0.03 2.41; C -0.86 1.67 1.16; H -1.89 1.97 0.94; C 0.15 2.80 1.25; H 0.04 3.46 0.38; H -0.08 3.43 2.13; C 1.59 2.25 1.34; H 2.08 2.59 2.27; H 2.20 2.65 0.51; C 1.60 0.73 1.28; H 2.59 0.28 1.19; C 0.93 -1.55 -0.59; O 1.54 -2.48 -0.87; C 0.51 1.15 -1.53; O 0.72 1.79 -2.45; N -1.91 -3.24 -1.82; H -2.61 -3.68 -1.25; H -1.00 -3.67 -1.70; Si -2.04 -1.57 -2.24; N -3.69 -1.42 -2.74; H -4.06 -0.50 -2.95; H -4.07 -2.10 -3.38; N -1.82 -0.34 -1.08; H -2.65 -0.02 -0.60; H -1.14 -1.10 0.19; N -0.74 -1.38 -3.36; H -0.53 -0.46 -3.71; H -0.62 -2.08 -4.08"}], "lowest_complexes_found": [{"what": "the reactants' complex", "enthalpy_over_the_free_reactants_at_298_K_kJ_mol": {"ωB97M-V": -107.6, "PW6B95-D3(BJ)": -99.1, "PBE0-D3(BJ)": -106.6, "r²SCAN-D4": -106.5, "range": "8.5 kJ/mol, 8% of their mean size", "signs": "agree"}, "entropy_at_298_K_J_mol_K": -183.9, "parting": ["H–N 1.01 Å, order 0.92"], "forming": ["Ru–H 2.71 Å, order 0.04", "Ru–N 2.26 Å, order 0.37"], "charge_on_the_first_reactants_atoms_e": -0.16}]}], "rates": {"°C": [100, 200, 300, 400], "log10_rate_constant_cm3_per_molecule_and_s": {"ωB97M-V": [-26.2, -24.0, -22.6, -21.5], "PW6B95-D3(BJ)": [-28.2, -25.6, -23.9, -22.6], "PBE0-D3(BJ)": [-27.1, -24.7, -23.1, -22.0], "r²SCAN-D4": [-26.2, -24.0, -22.6, -21.5], "range": [2.0, 1.6, 1.3, 1.1]}, "ωB97M-V_log10_chance_per_collision": [-16.6, -14.5, -13.1, -12.1], "ωB97M-V_limited_at_300_°C_by": "a saddle", "ωB97M-V_tunnelling_factor_at_the_highest_saddle": [2.1, 1.6, 1.4, 1.2]}, "doubts": ["Some of these results are doubtful; see the notes after them."], "notes_on_the_results": {"doubts": ["In ωB97X-D3(BJ) RuH(NHSi(NH2)3)(chd)(CO)2 has a singlet form at least 39 kJ/mol lower, in which a new C–H bond has formed, so it may not last.", "The product's values are for its lowest isomer, whose new ligands are 156° apart. The path may end in a higher isomer that has them side by side, and no way between the two was sought."]}, "run_times": ["search over shapes, conformers and spins, with the learned potential OrbMol-v2, 2 runs (13 to 19 atoms): 44 to 74 s each on 4 vCPUs (AMD EPYC).", "ωB97X-D3(BJ) relaxations and vibrations, and single points in four functionals, in PySCF, 2 runs (13 to 19 atoms): 249 to 1,998 s each on 8 vCPUs (AMD EPYC).", "search over shapes, conformers and spins, with the learned potential OrbMol-v2 (32 atoms): 465 s on 16 vCPUs (AMD EPYC).", "ωB97X-D3(BJ) relaxations and vibrations, and single points in four functionals, in PySCF, 3 runs (32 atoms): 5,705 to 5,928 s each on 32 vCPUs (AMD EPYC, Intel Xeon).", "search for a reaction's path, with the learned potential OrbMol-v2, 3 runs (32 atoms): 1,678 to 2,719 s each on 16 vCPUs (AMD EPYC).", "ωB97X-D3(BJ) saddle search and vibrations, and single points in four functionals, in PySCF (32 atoms): 3,948 s on 32 vCPUs (Intel Xeon).", "ωB97X-D3(BJ) relaxation of a complex, its vibrations, and single points in four functionals, in PySCF (32 atoms): 4,944 s on 32 vCPUs (Intel Xeon)."]}